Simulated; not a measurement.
{"property": "local vibrational modes of a defect", "host": "α-quartz SiO₂", "formula": "SiO2", "defect": "C on a site of O paired with Zr on a site of Si", "symbol": "C_O–Zr_Si", "charge": "+2", "space_group_of_the_host": "P3_221", "series": ["Local modes of C on a site of O paired with another defect, in α-quartz SiO₂", "Local modes of C_O–Zr_Si in α-quartz SiO₂, by charge", "Local modes of C_O–Zr_Si(+2) across hosts"], "method": "Every value is calculated by DFT, and not measured, in the plane-wave PAW program VASP 6.6.1, and is in the meta-GGA r²SCAN unless it's under another method's name. The cell has 72 sites, on the lattice of r²SCAN in our DFT code, with one mean-value k-point, a cutoff of 500 eV and the PAW files C_GW_new, O_GW_new, Si and Zr_sv_GW. Its charge has a uniform background, and its forces no correction for that. Each run began with a rough one in PBEsol, from neutral atoms, whose mismatch in charge can set off a BRMIX warning there. The form and spin that it starts from were the lowest at this charge in HSE06, in a search of many sites, shapes and spins in our DFT code, on an earlier build, in which this charge is stable for some Fermi levels. That leaves out states whose carrier spreads into the host's bands. Such a search misses a lower form in about 4% of cases. r²SCAN relaxed that start, and moved the light atom (C#1) by ±0.02 Å along three axes. The other force constants began as the perfect supercell's in r²SCAN, with guessed springs for new bonds. Those that a local mode needs were then calculated, by further moves along it, until at least 95% of it lay along calculated moves. That analysis is by our own code. To compare methods, the screened hybrid HSE06 and the GGAs PBEsol and RPBE were each set to relax the defect in that cell, and to move it there along the highest of those modes, up to three (only the highest of a degenerate set), allowing for a small change in their shape. All keep that one lattice. Each method's own would change its values. There is no dispersion term, spin–orbit coupling, temperature or zero-point expansion of the lattice.", "lab_check": "For modes of heavier atoms, r²SCAN passed a check against 45 measured lines in semiconductors, with none in an oxide. It found no mode for one. Its harmonic values of the rest were 2.0% off on average and 9% at worst, and its changes between defects in one host were 8% off, with the right sign in 269 of the 270 that were over 3%. HSE06 was about 2% off, and PBEsol and RPBE 3 to 4% too low. Over both H and heavier atoms, 45 isotope shifts were 4.6% off. Most of the measured lines were read in abstracts, reviews and tables, and no mode in a gap of the host's bands was among them.", "known_error": "In 95 defects in oxides, nitrides and other crystals with wide gaps, a cell of about twice this size changed local modes by 0.5% on average and 2.6% at most, but for one that relaxed otherwise. A 2×2×2 k-mesh changed those of about 120 defects by 0.2% on average and 3% at most. Harder PAW files at 950 eV changed 115 defects' modes by 0.5% on average and 7% at most. Moving every atom changed three defects' by at most 0.2%. A mode near a band's edge can count as local in one cell and not in another, and one can be missed if it's weakly localised, above all in a gap, or if it lies mostly on a displaced neighbour. Under 1,000 cm⁻¹ HSE06's values, which come from its forces, are now and then rough. ", "definitions": "A local mode here lies outside the perfect crystal's phonon bands (over 1% above their top, or in a gap and 2.5% clear of them), and has at least 30% of its kinetic energy on the light atoms and their neighbours. The defect's other atoms may have modes of their own, which are given apart, and only where they were calculated and lie over 2% above the bands. The point group is that of the atoms within about 3 Å of the defect, to 0.05 Å. Modes that it makes degenerate are given as one, at their mean, since the cell's shape and its k-points can split them, and can lower the point group too. Wavenumbers are harmonic unless they're called anharmonic, and are for each element's commonest isotope. Whether a mode shows in infrared absorption or Raman scattering isn't calculated. A light atom's force constants and own wavenumbers are with every other atom held, along its three principal axes, and aren't lines of a spectrum. Its quartiles are those of the wavenumbers among which its kinetic energy along that axis is shared once all atoms move. Inside the host's bands these are rough, since they rest mostly on the perfect crystal's force constants, and are no sharp lines. A small v is a vacancy.", "structure_in_r²SCAN": {"shape": "One C lies 0.84 Å from a 2-fold site of O, with 1 O at 1.27 Å, 1 Si at 1.90 Å and 1 Zr at 2.26 Å. One Zr lies between the sites, with 5 O at 1.88 to 2.43 Å and 1 C at 2.26 Å. A 4-fold site of Si is empty, 1.42 Å from the C and 1.74 Å from the Zr. Those two atoms are 2.26 Å apart.", "point_group": "C1", "atoms_Å": {"C#1": "0.000 0.000 0.000", "O#2": "0.827 0.225 0.934", "Si#3": "-0.547 -1.189 -1.376", "Zr#4": "-1.150 1.811 -0.710", "O#5": "-2.619 -1.476 -4.339", "O#6": "0.666 2.269 -1.261", "O#7": "-1.700 -0.117 -2.083"}, "largest_force_left_eV/Å": 0.009}, "electrons_in_r²SCAN": {"net_spin_μB": 0, "least_gap_within_one_spin_at_the_k_point_eV": 1.41, "energies_of_other_net_spins_above_it_unrelaxed_eV": {"2 μB": 0.49}}, "top_of_the_host's_phonon_bands_in_r²SCAN": "1226 cm⁻¹, from the force constants of a perfect cell of 144 sites. Those lack the long-range field of the longest longitudinal optical waves, which may lie higher, or in a gap. Without that field a gap among the optical bands can also close, and a mode in it then isn't listed.", "local_modes": [{"r²SCAN_wavenumber_cm⁻¹": 1543, "degeneracy": 1, "lies": "26% above the host's phonon bands", "motion": "It mainly stretches O#2–C#1.", "shares_of_its_kinetic_energy": {"C#1": 0.62, "O#2": 0.37}, "moves_for_a_longest_of_1": {"C#1": "-0.64 -0.15 -0.75", "O#2": "0.44 0.07 0.50", "Si#3": "0.02 0.03 0.04"}, "changes_of_bonds_with_those_moves": {"C#1–O#2": 1.66, "C#1–Si#3": -0.88, "C#1–Zr#4": -0.45}, "direction_of_C#1's_move": "41° from the c axis", "isotopes_in_r²SCAN": [{"change": "¹³C in place of ¹²C at C#1", "wavenumber_cm⁻¹": 1506, "shift_cm⁻¹": -37.2}, {"change": "¹⁸O in place of ¹⁶O at O#2", "wavenumber_cm⁻¹": 1511, "shift_cm⁻¹": -31.4}], "by_method_cm⁻¹": {"r²SCAN": 1543, "HSE06": 1610, "PBEsol": 1534, "RPBE": 1498}, "methods'_range_as_%_of_their_mean": 7.2}], "light_atoms_in_r²SCAN": [{"atom": "C#1", "neighbours_Å": {"O#2": 1.268, "Si#3": 1.899, "Zr#4": 2.26}, "principal_axes": [{"axis": "-0.65 -0.12 -0.75", "force_constant_eV/Å²": 69.3, "own_wavenumber_cm⁻¹": 1254, "quartiles_cm⁻¹": [510, 1540, 1540]}, {"axis": "0.28 -0.96 -0.09", "force_constant_eV/Å²": 15.9, "own_wavenumber_cm⁻¹": 601, "quartiles_cm⁻¹": [620, 630, 650]}, {"axis": "-0.71 -0.27 0.65", "force_constant_eV/Å²": 8.58, "own_wavenumber_cm⁻¹": 441, "quartiles_cm⁻¹": [350, 470, 510]}]}], "bonds_by_method_Å": {"C#1–O#2": {"r²SCAN": 1.268, "HSE06": 1.259, "PBEsol": 1.269, "RPBE": 1.278}}, "host_crystal": {"primitive_cell_Å": ["4.9192 0.0000 0.0000", "-2.4596 4.2602 0.0000", "0.0000 0.0000 5.4160"], "supercell_matrices": {"72 sites": [[-1, -2, -1], [1, 2, -1], [2, 0, -1]]}}, "run_times": ["r²SCAN relaxation, force constants and local modes, in VASP, in the small cell (72 atoms): 1,817 s on 16 vCPUs (AMD EPYC).", "HSE06 relaxation and displacements, in VASP, in the small cell (72 atoms): 6,210 s on 16 vCPUs (AMD EPYC).", "PBEsol relaxation and displacements, in VASP, in the small cell (72 atoms): 493 s on 16 vCPUs (AMD EPYC).", "RPBE relaxation and displacements, in VASP, in the small cell (72 atoms): 432 s on 16 vCPUs (AMD EPYC).", "r²SCAN single point at another spin, in VASP, in the small cell (72 atoms): 98 s on 16 vCPUs (AMD EPYC)."]}